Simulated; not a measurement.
{"film": "amorphous In–Ga–Zn oxide (In:Ga:Zn = 1:2:1)", "defect": "one Cl in place of an O", "series": "Cl atoms in place of O in amorphous In–Ga–Zn oxide (In:Ga:Zn = 1:2:1), from site to site", "method": "Plane-wave PAW DFT in our DFT code, at the one k-point (¼, ¼, ¼) and at the film's own fixed lattice. r²SCAN found the structures, with the middle of a smooth cutoff at 330 eV in the searches and then at 540 eV. HSE06, DD-PBE0 and HISS are single points at those structures, at 510 eV. DD-PBE0 has 1/ε∞ = 0.287 of exact exchange, by the film's calculated ε∞, and HISS is a double range-separated hybrid. An even number of electrons was relaxed without spin, and then tested for a lower magnetic state in r²SCAN, but not in the hybrids. \"HSE06, relaxed\" is no single point, but has each structure converged again in HSE06. At each charge DFT relaxed starting structures about the site. Where a first round of those gave a form of the wanted sort, with an even number of electrons, a learned potential proposed more. The lowest form of that sort was taken, which needn't be the lowest in the cell. Where hops were searched, it then settled, step by step, into any lower minimum that it reaches with its charge kept, either over less than 0.2 eV or, if that minimum is no hop away, by a way no higher than its lowest hop. The film wasn't annealed about it. At +1 it's the ion Cl⁻ at the chosen O's site, or within 2.5 Å of it. At −1, r²SCAN searched for a form that traps two further electrons on metals, of which one lies within 4.2 Å of that site or of the ion. Where there is none, or the level (+1/−1) lies over the conduction edge, it's a shallow donor as far as this search shows, and any such trap is at most metastable. Its starts had the ion at or beside its site, so that form and level are for an ion that has had no time to diffuse away. Parting into a neutral vacancy and a distant ion is often lower, and is estimated apart, where both were calculated. That adds the vacancy's formation energy to that of the added ion that is its cell's lowest in r²SCAN, with no interaction or barrier. Charge 0 wasn't searched, since all three traps of one electron that we tested gave it to the band in a larger cell. A hop moves the defect by over 1.5 Å, or changes which anions are bonded to each other. It keeps its charge all the way, and in r²SCAN has a barrier back of at least 0.15 eV. Ways on which the charge leaves for a band weren't aimed at, and don't count. A move of under 2.5 Å counts only if the ion both loses a metal and gains one. Changing places with an O was hardly searched. A hop may only cross the void that it's in, and leaving that can take several times as much, so the lowest doesn't show how mobile it is. Its hops were aimed at places between the film's atoms. Most leave its own site vacant, though an O may move in. Those by way of a second vacancy, which may be far lower, weren't searched. A hop's barrier is r²SCAN's highest saddle over the start, with no zero-point energy or correction for images. Where it has several, those within 0.1 eV of that one were tested too, and some lower ones, as where its prefactor is large. Its rate adds the waiting time over any of them that lengthens the wait by a quarter or more in some method. An untested one may still be the slowest. A rate is along that one way, and counts no time in any minimum but the start. A hop's end may fall further. A single hop may be undone, so these aren't the activation energies of diffusion. Climbing-image nudged elastic bands (NEBs) ran towards the likeliest neighbouring minima. A saddle was sought at each hump, and any that converged was relaxed down both sides, until saddles, or NEBs with no hump, joined the two ends, or a few rounds had run. The lowest hops found are given, with each sort of end in turn. Rates are from harmonic transition-state theory with quantum modes and no thermal expansion, times Skodje and Truhlar's tunnelling factor for a parabolic barrier. A prefactor is one saddle's rate divided by exp(−barrier/kT), so it includes the zero-point energy, which the barrier leaves out. Every method's rate has r²SCAN's prefactor, in which any other mode within 15 cm⁻¹ of zero counts as 15. The modes are the whole cell's, at the lower cutoff. Structures and charges are r²SCAN's. A way that was still unjoined after a few rounds of NEBs was dropped, unless those put it under every joined hop, in which case more were run. In, Ga and Zn count as bonded to O, F or N within 2.65, 2.35 and 2.5 Å, and to Cl within 0.35 more. Two anions are bonded within 2.1 Å, or 2.3 with Cl. A metal's count of O leaves out an added O₂. Its bond to O is broken or made if it passes that length by 0.15 Å on both sides.", "film's_making": "The film is modelled by 8 cubic, periodic and stoichiometric cells of 171 atoms, with no surface and no hydrogen of their own. A learned potential cooled each from a melt, at 10 K/ps from 1,900 to 700 K, at no pressure. r²SCAN relaxed the cells to zero pressure, though a cube keeps a shear stress of about 1 GPa, and aged them: it put a vacancy (neutral, and +2) or a proton at each O, or a hydride beside each metal atom, relaxed, undid that and relaxed again, and kept any form that was over 0.04 eV lower with no O–O or metal–metal bond. A wider search can still find lower ones. A sputtered or ALD film isn't made so, and its structure may differ.", "known_errors": "At 14 sites of seven such defects in two compositions, r²SCAN's search was repeated with about twice the starts and paths. Two, of F and Cl in an O's place, found lower starts and hadn't ended. Of the others' 14 lowest barriers, eight stayed within 0.05 eV, and six fell, by 3 to 23%, so a lower hop is often missed. Converged again in cells four times as large, in r²SCAN at the lower cutoff, 13 barriers moved by 0.06 eV (root mean square; 4% of their mean), and one of them by about 20%. Another, which moves 26 atoms, didn't converge there. At the same structures, 94 r²SCAN barriers, none of them O₂'s, differed in VASP by 0.05 eV (root mean square; 4% of their mean), and the oxide ion's by 9%. Against the RPA at the same structures, 131 barriers of F, Cl, N₂ and the oxide ion differed by 8% in r²SCAN, 4% in HSE06, 5% in DD-PBE0 and 14% in HISS (root mean squares, over their mean of 1.3 eV). These defects' prefactors weren't tested, and nor was the harmonic approximation.", "lab_check": "We know of no measured barrier or rate that is surely this defect's, so these values are unchecked.", "cell": {"atoms": "In18 Ga36 Zn18 O99", "side_Å": 12.93, "film's_density_g/cm³": 5.66}, "site": "cell 8, site 113 (Ga2Zn), an O that was chosen at random, apart from its cell's others, though its defect then led to a lower form of the cell", "charges": [{"charge": "+1", "start": {"it_is": "a chloride ion", "its_anions": [{"atom": "Cl", "its_metals_(and_how_many_O_each_has)": "Zn at 2.22 Å (3 O), Ga at 2.25 Å (3 O), Ga at 2.69 Å (4 O)", "Bader_charge_e": -0.63}]}, "search": "18 relaxations at neighbouring places, 8 NEBs and 5 saddles, some of which may be the same", "hops": [{"hop": "Cl moves to another place", "its_move_Å": 3.44, "its_metals": {"kept": "Zn", "lost": "Ga2", "gained": "GaZn2"}, "from_its_site_at_the_start_and_the_end_Å": [0.5, 3.2], "an_O_ends_within_1_Å_of_where_it_was": false, "saddles_on_the_way": 3, "film's_change": {"furthest_move": "Cl by 3.44 Å", "move_over_0.5_Å": "1 Cl, 5 O, 3 Zn and 1 Ga", "bonds_broken": "2 Ga–O and 3 Zn–O", "bonds_made": "1 In–O, 1 Ga–O and 3 Zn–O"}, "saddle": {"its_unstable_mode_moves_most": "Cl", "its_anions": [{"atom": "Cl", "its_metals_(and_how_many_O_each_has)": "Zn at 2.24 Å (3 O), Ga at 2.58 Å (4 O)", "Bader_charge_e": -0.63}], "atoms_within_3.5_Å_of_the_moving_Cl_xyz": "Cl 0.00 0.00 0.00; Zn -1.43 0.21 -1.71; Ga 0.69 2.25 1.07; O 2.75 -0.15 -0.17; O -1.43 -1.74 -1.68; O -1.16 2.39 0.96; O 1.61 1.09 2.18; Zn -2.18 -1.94 0.23; O -2.93 1.10 -0.78; O 0.91 -2.19 2.35; Ga 2.97 -0.23 1.65; Ga 2.91 1.43 -1.09; O 1.71 -2.03 -2.24; O 2.21 2.71 0.00", "imaginary_wavenumber_cm⁻¹": 69}, "end": {"it_is": "a chloride ion", "its_anions": [{"atom": "Cl", "its_metals_(and_how_many_O_each_has)": "Zn at 2.31 Å (3 O), Zn at 2.35 Å (2 O), Ga at 2.67 Å (5 O), Zn at 2.76 Å (4 O)", "Bader_charge_e": -0.63}]}, "end_over_the_start_eV": {"r²SCAN": 1.75, "HSE06": 1.8, "DD-PBE0": 1.8, "HISS": 1.88}, "barrier_eV": {"r²SCAN": 2.12, "HSE06": 2.18, "DD-PBE0": 2.18, "HISS": 2.29, "HSE06, relaxed": 2.18}, "barrier's_range_across_methods": {"eV": 0.16, "percent_of_their_mean": 7}, "zero-point_change_eV": -0.01, "rates": {"100 °C": {"prefactor_THz": 2.1, "log10_of_the_rate_per_second": {"r²SCAN": -16.4, "HSE06": -17.1, "DD-PBE0": -17.1, "HISS": -18.6, "HSE06, relaxed": -17.1}, "range_in_decades": 2.2}, "250 °C": {"prefactor_THz": 2.1, "log10_of_the_rate_per_second": {"r²SCAN": -8.1, "HSE06": -8.7, "DD-PBE0": -8.7, "HISS": -9.7, "HSE06, relaxed": -8.7}, "range_in_decades": 1.6}, "400 °C": {"prefactor_THz": 2.1, "log10_of_the_rate_per_second": {"r²SCAN": -3.6, "HSE06": -4.0, "DD-PBE0": -4.0, "HISS": -4.8, "HSE06, relaxed": -4.0}, "range_in_decades": 1.2}}, "notes": ["At the end, relaxing in HSE06 led to another structure, with a move of 2.0 Å, so that has no value."]}], "barriers_of_the_other_hops_that_were_found,_in_r²SCAN_at_the_lower_cutoff_eV": [3.37], "notes": ["r²SCAN's search also met a minimum 0.79 eV under the start, with the defect 3.4 Å away and 6 of the atoms moved by over 0.5 Å."]}], "note_on_the_runs": "A run of rough relaxations has up to four, with the time of all and the steps of the longest.", "run_times": ["rough r²SCAN relaxations of a search, in our DFT code, 20 runs (171 atoms): 370 to 2,788 s each on 4 vCPUs (AMD EPYC, Intel Xeon).", "rough r²SCAN bands, with their saddles and descents, in our DFT code, 27 runs (171 atoms): 303 to 5,659 s each on 4 vCPUs (AMD EPYC, Intel Xeon).", "r²SCAN saddle search and single point, in our DFT code (171 atoms): 321 s on 8 vCPUs (Intel Xeon).", "single points in HSE06, DD-PBE0, HISS, with the search for lower states, in our DFT code, 2 runs (171 atoms): 44 to 52 s each on one H100.", "HSE06 saddle search and single point, in our DFT code (171 atoms): 34 s on one H100.", "r²SCAN relaxation and single point, in our DFT code (171 atoms): 277 s on 8 vCPUs (Intel Xeon).", "HSE06 relaxation and single point, in our DFT code (171 atoms): 33 s on one H100.", "the whole cell's rough r²SCAN force constants, by finite differences, in our DFT code, 2 runs (171 atoms): 228 to 241 s each on one H100."]}